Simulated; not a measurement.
{"material": "R-3m Sr₃V₂O₈(0001) on P-4m2 AlInP₂(100) [zincblende (110)]", "family": "junctions of semiconductors and insulators", "design": {"substrate": "AlInP2", "film": "Sr3V2O8", "fit": 1}, "method": "One abrupt interface between two stoichiometric slabs in vacuum, at 0 K, with the film strained to the substrate. Indices are on the axes of each space group's standard setting. Each crystal was relaxed beforehand in r²SCAN+rVV10 in VASP. The learned potential PET-MAD ranked its faces and endings, and with D3 chose the arrangement, and but for magnetic metals and some other magnets set the film's thinning and inner displacements and each slab's far face, which DFT holds as they are. r²SCAN+rVV10 in our DFT code (PAW, 480 eV, dipole correction) relaxed up to 6 Å on each side of the interface, and the same atoms of each slab alone, for up to three pairs of endings. The values are those of the pair with the highest work of separation less the cost of its two cuts, which is the potential's less what the bare slabs gain in DFT. Band edges are those of the unstrained bulk crystals in HSE06, plus any spin–orbit shift from r²SCAN in VASP, lined up by the atoms' potentials in each slab's middle, and followed to the interface along any field there.", "check_against_measurements": {"summary": "The valence offsets were compared with published measurements on 103 pairs, whatever face was measured, and the conduction offsets on 40, many of them derived from measured gaps. They were 0.91 and 0.93 eV off (root mean square). Half of the valence offsets were within 0.38 eV, but 19 missed by over 1 eV, and the worst by 3.9 eV. Sorted afterwards, those with a face that is said to be made neutral by a partly filled plane, or with a warning of a field, did no better than predicting no change, and those with a gap of over 6 eV were about 1.2 eV off. The work and the dipole are unchecked. About a fifth of the library was added after this comparison: most of its magnets, ordered alloys and semimetals, every crystal of over 24 atoms, and those with Pr, Nd or a noble gas.", "properties": {"valence offset": {"bar": "missed, with a mean error in a change of 0.92 eV, against a bar of 0.35 and 1.76 for predicting no change", "least_change_taken_as_resolved": "0.95 eV"}, "conduction offset": {"bar": "missed, with a mean error in a change of 0.70 eV, against a bar of 0.35 and 1.42 for predicting no change", "least_change_taken_as_resolved": "0.95 eV"}}}, "known_limit": "Our DFT code often warns that a k-mesh, which is shifted off Γ, lacks the crystal's symmetry. For 107 bulk crystals with that warning, the HSE06 gaps were within 0.1 eV of VASP's. Its effect on the slabs is untested.", "warnings": ["Under this face, AlInP₂'s ordered cell has planes with unlike shares of In and Al, where a random alloy's are alike. So its bare levels and the values belong to this ordering and ending, and needn't be the alloy's.", "AlInP₂ is a small ordered cell, which stands for a crystal whose mixed atoms are usually disordered. Its gap and band edges may differ from a random one's by a few tenths of an eV.", "Nothing tests how far the two crystals would react in time, or whether this interface could be grown. Other faces, endings or oxygen contents can give very different values."], "caution": "Some of these results are doubtful; see the notes after them.", "substrate": {"formula": "AlInP2", "space_group": "P-4m2", "lattice_lengths_A": [4.0, 4.0, 5.688], "face": "(100)", "cells_in_the_ending": 1, "outer_planes_before_relaxing": "AlP, InP at 2.0 Å", "on_the_relaxed_bare_face": "each element's outermost atom lies at a depth of 0.0 Å for P, 0.7 Å for Al and 2.1 Å for In", "hse06_gap_eV": 2.19, "r2scan_rvv10_gap_without_spin_orbit_coupling_eV": 1.84, "spin_orbit_coupling_included": true, "bare_ionisation_energy_eV": 5.94, "bare_electron_affinity_eV": 3.76}, "film": {"formula": "Sr3V2O8", "space_group": "R-3m", "lattice_lengths_A": [5.579, 5.579, 20.135], "face": "(0001)", "cells_in_the_ending": 1, "outer_planes_before_relaxing": "Sr, O₃ at 0.6 Å, V at 1.2 Å, SrO at 2.5 Å", "on_the_relaxed_bare_face": "each element's outermost atom lies at a depth of 0.0 Å for Sr, 0.2 Å for O and 1.0 Å for V", "note": "The lattice lengths are the unstrained crystal's, and the bare levels the strained film's.", "hse06_gap_eV": 5.23, "r2scan_rvv10_gap_without_spin_orbit_coupling_eV": 4.06, "spin_orbit_coupling_included": true, "bare_ionisation_energy_eV": 5.46, "bare_electron_affinity_eV": 0.23}, "fit": "4 cells of Sr₃V₂O₈(0001) on 5 of AlInP₂(100), with [1-210] along [001], in 113.7 Å² and 256 atoms; the film is strained by +3.5% and +2.0% in the plane and −1.4% along its normal", "values": {"valence_offset_eV": -2.44, "conduction_offset_eV": 0.6, "work_of_separation_J_per_m2": 0.68, "shortest_distance_across_A": 1.79, "interface_dipole_eV": -2.93, "alignment": "straddling (type I), with the lower conduction edge in AlInP₂ and the higher valence edge in AlInP₂"}, "standard_errors": {}, "definitions": {"valence_offset_eV": "The film's valence edge less the substrate's.", "conduction_offset_eV": "The film's conduction edge less the substrate's.", "work_of_separation_J_per_m2": "The energy to part the interface into two relaxed slabs, with the film still strained.", "shortest_distance_across_A": "The shortest distance between an atom of the substrate and one of the film.", "interface_dipole_eV": "How far joining raises the film's levels against the substrate's, from where a common vacuum level puts them."}, "search": ["the learned potential PET-MAD, with D3's dispersion, relaxed 32 placings of 2 pairs of endings, and has a work of separation of 0.33 J/m² for this one", "AlInP₂ ends, before relaxing and in one cell of its face, in AlP, InP at 2.0 Å", "Sr₃V₂O₈ ends, before relaxing and in one cell of its face, in Sr, O₃ at 0.6 Å, V at 1.2 Å, SrO at 2.5 Å", "AlInP₂'s indices are on its ordered cell's axes, and its (100) is the (110) face of its parent zincblende"], "other_endings": ["in the same DFT with AlInP₂ ending in InP, AlP at 2.0 Å, which ranks 0.17 J/m² behind: valence offset −1.73 eV, conduction offset +1.31 eV, dipole −2.05 eV and work of separation 0.51 J/m², with a bare ionisation energy of 5.78 eV for AlInP₂ and O–In nearest across (its joined cell's furthest atom, of O, moved 1.28 Å; less sure, for a rearranged joined cell)"], "bonding": "shortest distance across 1.79 Å (O–Al, the film's atom first); contacts within 1.17 times their covalent radii and 0.7 Å of both atoms' shortest: O–Al 1.8 per nm² at 1.79–1.80 Å, Sr–P 3.5 per nm² at 2.91–3.29 Å, Sr–Al 0.9 per nm² at 3.42 Å", "structure": {"cell_A": [[0.0, 5.688, 0.0], [-19.998, 0.0, 0.0], [0.0, 0.0, 53.76]], "symbols": "In P Al P In P Al P In P Al P In P Al P In P Al P In P Al P In P Al P In P Al P In P Al P In P Al P In P Al P In P Al P In P Al P In P Al P In P Al P In P Al P In P Al P In P Al P In P Al P In P Al P In P Al P In P Al P In P Al P In P Al P In P Al P Sr O O O V O Sr O V O O O Sr Sr O O O V O Sr O V O O O Sr Sr O O O V O Sr O V O O O Sr Sr O O O V O Sr O V O O O Sr Sr O O O V O Sr O V O O O Sr Sr O O O V O Sr O V O O O Sr Sr O O O V O Sr O V O O O Sr Sr O O O V O Sr O V O O O Sr Sr O O O V O Sr O V O O O Sr Sr O O O V O Sr O V O O O Sr Sr O O O V O Sr O V O O O Sr Sr O O O V O Sr O V O O O Sr", "substrate_atoms": 100, "positions_from_the_learned_potential_A": [[-16.0, 5.27, 7.89], [-14.0, 3.94, 7.31], [-14.0, 2.82, 9.4], [-16.0, 1.53, 9.44], [-16.0, 5.67, 11.48], [-14.0, 4.11, 11.44], [-14.0, 2.84, 13.45], [-16.0, 1.55, 13.45], [-16.0, 0.0, 15.45], [-14.0, 4.14, 15.45], [-14.0, 2.84, 17.45], [-16.0, 1.55, 17.45], [-16.0, 0.0, 19.45], [-14.0, 4.14, 19.45], [-14.01, 2.81, 21.39], [-16.01, 1.53, 21.48], [-16.0, 0.04, 23.57], [-14.03, 4.18, 23.34], [-14.05, 2.5, 24.92], [-15.97, 1.44, 25.73], [-12.0, 5.27, 7.89], [-10.0, 3.94, 7.31], [-10.0, 2.82, 9.4], [-12.0, 1.53, 9.44], [-12.0, 5.67, 11.48], [-10.0, 4.11, 11.44], [-10.0, 2.84, 13.45], [-12.0, 1.55, 13.45], [-12.0, 0.0, 15.45], [-10.0, 4.14, 15.45], [-10.0, 2.84, 17.45], [-12.0, 1.55, 17.45], [-12.0, 0.0, 19.45], [-10.0, 4.14, 19.45], [-10.0, 2.84, 21.43], [-11.99, 1.53, 21.48], [-12.0, 5.67, 23.51], [-9.98, 4.16, 23.43], [-10.03, 2.49, 25.08], [-12.05, 1.47, 25.58], [-8.01, 5.27, 7.89], [-6.0, 3.94, 7.31], [-6.0, 2.82, 9.4], [-8.0, 1.53, 9.44], [-8.0, 5.67, 11.48], [-6.0, 4.11, 11.44], [-6.0, 2.84, 13.45], [-8.0, 1.55, 13.45], [-8.0, 0.0, 15.45], [-6.0, 4.14, 15.45], [-6.0, 2.84, 17.45], [-8.0, 1.55, 17.45], [-8.0, 0.0, 19.45], [-6.0, 4.14, 19.45], [-6.0, 2.84, 21.43], [-8.0, 1.54, 21.48], [-8.01, 0.07, 23.57], [-6.04, 4.16, 23.44], [-6.04, 2.53, 25.13], [-8.04, 1.44, 25.75], [-4.01, 5.27, 7.89], [-2.0, 3.94, 7.31], [-2.0, 2.82, 9.4], [-4.0, 1.53, 9.44], [-4.0, 5.67, 11.48], [-2.0, 4.11, 11.44], [-2.0, 2.84, 13.45], [-4.0, 1.55, 13.45], [-4.0, 0.0, 15.45], [-2.0, 4.14, 15.45], [-2.0, 2.84, 17.45], [-4.0, 1.55, 17.45], [-4.0, 0.0, 19.45], [-2.0, 4.14, 19.45], [-1.99, 2.82, 21.41], [-4.01, 1.53, 21.49], [-4.01, 5.66, 23.52], [-1.96, 4.17, 23.38], [-1.94, 2.5, 24.99], [-3.98, 1.49, 25.56], [-0.01, 5.27, 7.89], [-18.0, 3.94, 7.31], [-18.0, 2.82, 9.4], [-0.0, 1.53, 9.44], [-20.0, 5.67, 11.48], [-18.0, 4.11, 11.44], [-18.0, 2.84, 13.45], [0.0, 1.55, 13.45], [0.0, 0.0, 15.45], [-18.0, 4.14, 15.45], [-18.0, 2.84, 17.45], [0.0, 1.55, 17.45], [0.0, 0.0, 19.45], [-18.0, 4.14, 19.45], [-17.99, 2.84, 21.42], [-19.99, 1.54, 21.48], [-19.97, 0.03, 23.54], [-17.98, 4.15, 23.42], [-17.95, 2.45, 25.03], [-19.96, 1.44, 25.69], [-16.69, 2.15, 46.45], [-14.62, 0.89, 45.79], [-13.96, 3.89, 46.26], [-11.64, 1.78, 46.0], [-15.04, 4.95, 45.46], [-11.91, 4.65, 44.2], [-13.4, 2.36, 44.09], [-14.95, 4.55, 43.81], [-11.78, 4.9, 42.54], [-12.64, 3.58, 41.89], [-12.48, 0.71, 42.08], [-15.13, 1.97, 42.06], [-15.13, 4.88, 41.41], [-13.46, 2.06, 40.07], [-15.97, 3.46, 39.44], [-16.0, 0.65, 39.45], [-13.43, 4.86, 39.44], [-11.8, 4.9, 38.88], [-13.47, 2.04, 37.68], [-15.13, 4.89, 37.43], [-11.78, 4.9, 37.19], [-13.46, 2.04, 35.98], [-14.29, 0.64, 35.42], [-14.25, 3.45, 35.41], [-16.83, 4.92, 35.42], [-11.8, 4.88, 34.79], [-15.13, 4.91, 33.45], [-12.65, 3.35, 33.01], [-12.74, 0.52, 32.77], [-15.13, 1.97, 32.79], [-13.47, 2.01, 32.32], [-15.35, 4.5, 31.06], [-16.88, 2.44, 30.78], [-13.25, 2.27, 30.67], [-15.29, 4.99, 29.42], [-16.48, 4.1, 28.58], [-15.54, 0.98, 29.27], [-13.68, 4.77, 28.83], [-13.3, 1.58, 28.46], [-11.69, 4.99, 46.45], [-9.62, 3.74, 45.79], [-8.96, 1.05, 46.26], [-6.64, 4.63, 46.0], [-10.04, 2.11, 45.46], [-6.91, 1.81, 44.2], [-8.4, 5.2, 44.09], [-9.95, 1.7, 43.81], [-6.78, 2.06, 42.54], [-7.64, 0.73, 41.89], [-7.48, 3.55, 42.08], [-10.13, 4.81, 42.06], [-10.13, 2.04, 41.41], [-8.46, 4.91, 40.07], [-10.97, 0.61, 39.44], [-11.0, 3.49, 39.45], [-8.43, 2.02, 39.44], [-6.8, 2.05, 38.88], [-8.48, 4.88, 37.68], [-10.13, 2.05, 37.43], [-6.78, 2.06, 37.19], [-8.46, 4.89, 35.98], [-9.29, 3.49, 35.42], [-9.25, 0.61, 35.41], [-11.83, 2.07, 35.42], [-6.8, 2.04, 34.79], [-10.13, 2.06, 33.45], [-7.77, 0.76, 32.73], [-7.64, 3.63, 32.99], [-10.14, 4.97, 32.85], [-8.5, 4.95, 32.31], [-10.31, 2.43, 31.11], [-11.85, 4.53, 30.78], [-8.47, 4.68, 30.65], [-10.12, 2.02, 29.47], [-11.0, 0.6, 29.08], [-10.7, 3.34, 28.54], [-8.49, 1.72, 29.08], [-8.69, 5.01, 28.36], [-6.69, 2.15, 46.45], [-4.62, 0.89, 45.79], [-3.96, 3.89, 46.26], [-1.64, 1.78, 46.0], [-5.04, 4.95, 45.46], [-1.91, 4.65, 44.2], [-3.4, 2.36, 44.09], [-4.95, 4.55, 43.81], [-1.78, 4.9, 42.54], [-2.64, 3.58, 41.89], [-2.48, 0.71, 42.08], [-5.13, 1.97, 42.06], [-5.13, 4.88, 41.41], [-3.46, 2.06, 40.07], [-5.97, 3.46, 39.44], [-6.0, 0.65, 39.45], [-3.43, 4.86, 39.44], [-1.8, 4.9, 38.88], [-3.48, 2.04, 37.68], [-5.13, 4.89, 37.43], [-1.78, 4.9, 37.19], [-3.46, 2.04, 35.98], [-4.29, 0.64, 35.42], [-4.25, 3.45, 35.41], [-6.83, 4.92, 35.42], [-1.8, 4.88, 34.79], [-5.13, 4.91, 33.45], [-2.59, 3.31, 33.03], [-2.79, 0.48, 32.77], [-5.12, 2.01, 32.82], [-3.46, 2.0, 32.35], [-5.34, 4.54, 31.05], [-6.8, 2.43, 30.78], [-3.27, 2.28, 30.71], [-5.23, 5.0, 29.39], [-6.37, 4.07, 28.52], [-5.5, 0.98, 29.2], [-3.6, 4.79, 28.88], [-3.21, 1.62, 28.51], [-1.69, 4.99, 46.45], [-19.62, 3.74, 45.79], [-18.96, 1.05, 46.26], [-16.64, 4.63, 46.0], [-0.04, 2.11, 45.46], [-16.91, 1.81, 44.2], [-18.4, 5.2, 44.09], [-19.95, 1.7, 43.81], [-16.78, 2.06, 42.54], [-17.64, 0.73, 41.89], [-17.48, 3.55, 42.08], [-0.13, 4.81, 42.06], [-0.13, 2.04, 41.41], [-18.46, 4.91, 40.07], [-0.97, 0.61, 39.44], [-1.0, 3.49, 39.45], [-18.43, 2.02, 39.44], [-16.8, 2.05, 38.88], [-18.47, 4.88, 37.68], [-0.13, 2.05, 37.43], [-16.78, 2.06, 37.19], [-18.46, 4.89, 35.98], [-19.29, 3.49, 35.42], [-19.25, 0.61, 35.41], [-1.83, 2.07, 35.42], [-16.8, 2.04, 34.79], [-0.13, 2.06, 33.45], [-17.78, 0.78, 32.76], [-17.66, 3.65, 32.98], [-0.16, 5.0, 32.86], [-18.52, 4.98, 32.32], [-0.18, 2.43, 31.11], [-1.85, 4.51, 30.82], [-18.51, 4.77, 30.65], [-0.13, 2.01, 29.47], [-0.99, 0.56, 29.16], [-0.89, 3.28, 28.62], [-18.54, 1.78, 28.92], [-18.79, 5.0, 28.35]], "relaxed_positions_A": [[-16.0, 5.27, 7.89], [-14.0, 3.94, 7.31], [-14.0, 2.82, 9.4], [-16.0, 1.53, 9.44], [-16.0, 5.67, 11.48], [-14.0, 4.11, 11.44], [-14.0, 2.84, 13.45], [-16.0, 1.55, 13.45], [-16.0, 0.0, 15.45], [-14.0, 4.14, 15.45], [-14.0, 2.84, 17.45], [-16.0, 1.55, 17.45], [-16.0, 0.0, 19.45], [-14.0, 4.14, 19.45], [-13.99, 2.81, 21.38], [-16.02, 1.54, 21.46], [-16.02, -0.02, 23.47], [-14.0, 4.21, 23.29], [-14.06, 2.48, 24.79], [-16.04, 1.44, 25.6], [-12.0, 5.27, 7.89], [-10.0, 3.94, 7.31], [-10.0, 2.82, 9.4], [-12.0, 1.53, 9.44], [-12.0, 5.67, 11.48], [-10.0, 4.11, 11.44], [-10.0, 2.84, 13.45], [-12.0, 1.55, 13.45], [-12.0, 0.0, 15.45], [-10.0, 4.14, 15.45], [-10.0, 2.84, 17.45], [-12.0, 1.55, 17.45], [-12.0, 0.0, 19.45], [-10.0, 4.14, 19.45], [-10.0, 2.89, 21.54], [-11.98, 1.53, 21.49], [-11.93, 5.7, 23.55], [-9.99, 4.11, 23.65], [-10.12, 2.69, 25.68], [-12.19, 1.45, 25.62], [-8.01, 5.27, 7.89], [-6.0, 3.94, 7.31], [-6.0, 2.82, 9.4], [-8.0, 1.53, 9.44], [-8.0, 5.67, 11.48], [-6.0, 4.11, 11.44], [-6.0, 2.84, 13.45], [-8.0, 1.55, 13.45], [-8.0, 0.0, 15.45], [-6.0, 4.14, 15.45], [-6.0, 2.84, 17.45], [-8.0, 1.55, 17.45], [-8.0, 0.0, 19.45], [-6.0, 4.14, 19.45], [-6.04, 2.89, 21.53], [-8.02, 1.54, 21.49], [-8.03, 0.1, 23.61], [-6.09, 4.14, 23.6], [-6.08, 2.91, 25.74], [-8.04, 1.53, 25.68], [-4.01, 5.27, 7.89], [-2.0, 3.94, 7.31], [-2.0, 2.82, 9.4], [-4.0, 1.53, 9.44], [-4.0, 5.67, 11.48], [-2.0, 4.11, 11.44], [-2.0, 2.84, 13.45], [-4.0, 1.55, 13.45], [-4.0, 0.0, 15.45], [-2.0, 4.14, 15.45], [-2.0, 2.84, 17.45], [-4.0, 1.55, 17.45], [-4.0, 0.0, 19.45], [-2.0, 4.14, 19.45], [-2.05, 2.84, 21.42], [-4.04, 1.54, 21.48], [-4.15, 5.73, 23.56], [-2.06, 4.23, 23.37], [-2.0, 2.55, 24.96], [-4.02, 1.62, 25.53], [-0.01, 5.27, 7.89], [-18.0, 3.94, 7.31], [-18.0, 2.82, 9.4], [-0.0, 1.53, 9.44], [-20.0, 5.67, 11.48], [-18.0, 4.11, 11.44], [-18.0, 2.84, 13.45], [0.0, 1.55, 13.45], [0.0, 0.0, 15.45], [-18.0, 4.14, 15.45], [-18.0, 2.84, 17.45], [0.0, 1.55, 17.45], [0.0, 0.0, 19.45], [-18.0, 4.14, 19.45], [-18.02, 2.83, 21.4], [-20.02, 1.56, 21.45], [-20.04, 0.03, 23.47], [-18.04, 4.16, 23.4], [-18.05, 2.41, 24.93], [-20.03, 1.42, 25.63], [-16.68, 1.99, 46.2], [-14.61, 0.73, 45.54], [-13.95, 3.74, 46.01], [-11.63, 1.63, 45.74], [-15.03, 4.79, 45.21], [-11.9, 4.49, 43.95], [-13.39, 2.2, 43.84], [-14.94, 4.39, 43.56], [-11.77, 4.74, 42.29], [-12.63, 3.42, 41.64], [-12.47, 0.55, 41.83], [-15.12, 1.81, 41.8], [-15.12, 4.72, 41.16], [-13.45, 1.9, 39.82], [-15.96, 3.3, 39.19], [-15.99, 0.49, 39.2], [-13.42, 4.7, 39.19], [-11.79, 4.74, 38.62], [-13.47, 1.88, 37.42], [-15.12, 4.74, 37.18], [-11.77, 4.74, 36.93], [-13.45, 1.89, 35.73], [-14.28, 0.49, 35.17], [-14.24, 3.29, 35.16], [-16.82, 4.76, 35.17], [-11.79, 4.72, 34.54], [-15.12, 4.75, 33.2], [-12.62, 3.32, 32.56], [-12.62, 0.53, 32.69], [-15.09, 1.81, 32.59], [-13.45, 1.89, 32.06], [-15.11, 4.19, 30.91], [-16.91, 2.22, 30.63], [-13.34, 1.64, 30.39], [-15.13, 4.65, 29.28], [-16.02, 3.46, 28.45], [-15.92, 0.47, 29.03], [-13.55, 4.72, 28.67], [-13.96, 1.73, 28.13], [-11.68, 4.83, 46.2], [-9.61, 3.58, 45.54], [-8.95, 0.89, 46.01], [-6.63, 4.47, 45.74], [-10.03, 1.95, 45.21], [-6.9, 1.65, 43.95], [-8.39, 5.05, 43.84], [-9.95, 1.54, 43.56], [-6.77, 1.9, 42.29], [-7.64, 0.57, 41.64], [-7.47, 3.4, 41.83], [-10.12, 4.65, 41.8], [-10.12, 1.88, 41.16], [-8.45, 4.75, 39.82], [-10.96, 0.45, 39.19], [-10.99, 3.34, 39.2], [-8.42, 1.86, 39.19], [-6.79, 1.9, 38.62], [-8.47, 4.72, 37.42], [-10.12, 1.89, 37.18], [-6.77, 1.9, 36.93], [-8.45, 4.73, 35.73], [-9.28, 3.33, 35.17], [-9.25, 0.45, 35.16], [-11.82, 1.91, 35.17], [-6.79, 1.88, 34.54], [-10.12, 1.9, 33.2], [-7.33, 0.24, 32.62], [-7.95, 3.16, 32.44], [-10.04, 5.1, 32.54], [-8.44, 4.76, 31.97], [-10.54, 2.89, 30.29], [-11.85, 4.98, 30.55], [-8.4, 5.04, 30.33], [-10.01, 2.23, 28.84], [-10.71, 0.7, 28.64], [-10.19, 3.32, 27.37], [-8.36, 1.94, 28.92], [-8.44, 5.19, 27.93], [-6.68, 1.99, 46.2], [-4.62, 0.73, 45.54], [-3.95, 3.74, 46.01], [-1.63, 1.63, 45.74], [-5.03, 4.79, 45.21], [-1.9, 4.49, 43.95], [-3.39, 2.2, 43.84], [-4.95, 4.39, 43.56], [-1.77, 4.74, 42.29], [-2.64, 3.42, 41.64], [-2.47, 0.55, 41.83], [-5.12, 1.81, 41.8], [-5.12, 4.72, 41.16], [-3.45, 1.9, 39.82], [-5.96, 3.3, 39.19], [-5.99, 0.49, 39.2], [-3.42, 4.7, 39.19], [-1.79, 4.74, 38.62], [-3.47, 1.88, 37.42], [-5.12, 4.74, 37.18], [-1.77, 4.74, 36.93], [-3.45, 1.89, 35.73], [-4.28, 0.49, 35.17], [-4.25, 3.29, 35.16], [-6.82, 4.76, 35.17], [-1.79, 4.72, 34.54], [-5.12, 4.75, 33.2], [-2.44, 3.05, 32.72], [-2.94, 0.21, 32.48], [-5.08, 2.04, 32.64], [-3.46, 1.82, 32.1], [-5.66, 4.01, 30.2], [-6.65, 1.76, 30.61], [-3.42, 2.04, 30.44], [-5.19, 4.59, 28.68], [-6.07, 3.84, 27.27], [-5.56, 0.55, 28.67], [-3.51, 4.51, 28.59], [-3.0, 1.25, 28.24], [-1.68, 4.83, 46.2], [-19.61, 3.58, 45.54], [-18.95, 0.89, 46.01], [-16.63, 4.47, 45.74], [-0.03, 1.95, 45.21], [-16.9, 1.65, 43.95], [-18.39, 5.05, 43.84], [-19.94, 1.54, 43.56], [-16.77, 1.9, 42.29], [-17.63, 0.57, 41.64], [-17.47, 3.4, 41.83], [-0.12, 4.65, 41.8], [-0.12, 1.88, 41.16], [-18.45, 4.75, 39.82], [-0.96, 0.45, 39.19], [-0.99, 3.34, 39.2], [-18.42, 1.86, 39.19], [-16.79, 1.9, 38.62], [-18.47, 4.72, 37.42], [-0.12, 1.89, 37.18], [-16.77, 1.9, 36.93], [-18.45, 4.73, 35.73], [-19.28, 3.33, 35.17], [-19.24, 0.45, 35.16], [-1.82, 1.91, 35.17], [-16.79, 1.88, 34.54], [-0.12, 1.9, 33.2], [-17.69, 0.58, 32.53], [-17.67, 3.47, 32.73], [-0.13, 4.92, 32.53], [-18.47, 4.82, 32.05], [-0.03, 2.32, 30.88], [-1.74, 4.27, 30.54], [-18.3, 4.64, 30.37], [-0.05, 1.84, 29.24], [-0.75, 0.29, 29.03], [-1.07, 2.94, 28.46], [-18.45, 1.83, 28.63], [-18.15, 5.14, 28.07]], "largest_force_eV_per_A": 0.051}, "notes_on_the_results": {"warnings": ["The joined cell has rearranged, moving an atom of O in Sr₃V₂O₈ by 1.4 Å, and another search could end elsewhere."]}, "run_times": ["structure search with the learned potential PET-MAD and D3 (256 atoms): 676 s on 16 vCPUs (Intel Xeon).", "r²SCAN+rVV10 potentials and edges of a bulk crystal in our DFT code, 2 runs (4 to 13 atoms): 5 to 11 s each on 16 vCPUs (AMD EPYC).", "HSE06 band edges of a bulk crystal in our DFT code, 2 runs (4 to 13 atoms): 7 to 22 s each on 16 vCPUs (AMD EPYC).", "r²SCAN+rVV10 relaxation of a slab in our DFT code, 2 runs (256 atoms): 406 to 2,261 s each on 60 vCPUs (Intel Xeon).", "r²SCAN+rVV10 single point of a slab in our DFT code, 2 runs (256 atoms): 224 to 371 s each on 60 vCPUs (Intel Xeon).", "r²SCAN+rVV10 relaxation of a slab in our DFT code, 3 runs (100 to 156 atoms): 84 to 388 s each on 16 vCPUs (AMD EPYC).", "r²SCAN+rVV10 single point of a slab in our DFT code, 3 runs (100 to 156 atoms): 60 to 191 s each on 16 vCPUs (AMD EPYC, Intel Xeon)."]}